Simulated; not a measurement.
{"material": "R-3 CaSnO₃(01-12) on Fd-3m Si(110)", "family": "junctions of semiconductors and insulators", "design": {"substrate": "Si", "film": "CaSnO3 R-3", "fit": 1}, "method": "One abrupt interface between two stoichiometric slabs in vacuum, at 0 K, with the film strained to the substrate. Indices are on the axes of each space group's standard setting. Each crystal was relaxed beforehand in r²SCAN+rVV10 in VASP. The learned potential PET-MAD ranked its faces and endings, and with D3 chose the arrangement, and but for magnetic metals and some other magnets set the film's thinning and inner displacements and each slab's far face, which DFT holds as they are. r²SCAN+rVV10 in our DFT code (PAW, 480 eV, dipole correction) relaxed up to 6 Å on each side of the interface, and the same atoms of each slab alone, for up to three pairs of endings. The values are those of the pair with the highest work of separation less the cost of its two cuts, which is the potential's less what the bare slabs gain in DFT. Band edges are those of the unstrained bulk crystals in HSE06, plus any spin–orbit shift from r²SCAN in VASP, lined up by the atoms' potentials in each slab's middle, and followed to the interface along any field there.", "check_against_measurements": {"summary": "The valence offsets were compared with published measurements on 103 pairs, whatever face was measured, and the conduction offsets on 40, many of them derived from measured gaps. They were 0.91 and 0.93 eV off (root mean square). Half of the valence offsets were within 0.38 eV, but 19 missed by over 1 eV, and the worst by 3.9 eV. Sorted afterwards, those with a face that is said to be made neutral by a partly filled plane, or with a warning of a field, did no better than predicting no change, and those with a gap of over 6 eV were about 1.2 eV off. The work and the dipole are unchecked. About a fifth of the library was added after this comparison: most of its magnets, ordered alloys and semimetals, every crystal of over 24 atoms, and those with Pr, Nd or a noble gas.", "properties": {"valence offset": {"bar": "missed, with a mean error in a change of 0.92 eV, against a bar of 0.35 and 1.76 for predicting no change", "least_change_taken_as_resolved": "0.95 eV"}, "conduction offset": {"bar": "missed, with a mean error in a change of 0.70 eV, against a bar of 0.35 and 1.42 for predicting no change", "least_change_taken_as_resolved": "0.95 eV"}}}, "known_limit": "Our DFT code often warns that a k-mesh, which is shifted off Γ, lacks the crystal's symmetry. For 107 bulk crystals with that warning, the HSE06 gaps were within 0.1 eV of VASP's. Its effect on the slabs is untested.", "warnings": ["Nothing tests how far the two crystals would react in time, or whether this interface could be grown. Other faces, endings or oxygen contents can give very different values."], "caution": "Some of these results are doubtful; see the notes after them.", "substrate": {"formula": "Si", "space_group": "Fd-3m", "lattice_lengths_A": [5.431, 5.431, 5.431], "face": "(110)", "cells_in_the_ending": 1, "outer_planes_before_relaxing": "Si₂, Si₂ at 1.9 Å", "hse06_gap_eV": 1.12, "r2scan_rvv10_gap_without_spin_orbit_coupling_eV": 0.72, "spin_orbit_coupling_included": false, "bare_ionisation_energy_eV": 5.51, "bare_electron_affinity_eV": 4.39}, "film": {"formula": "CaSnO3", "space_group": "R-3", "lattice_lengths_A": [5.504, 5.504, 15.254], "face": "(01-12)", "cells_in_the_ending": 1, "outer_planes_before_relaxing": "O₂, CaSn at 0.5 Å, O₂ at 1.3 Å, CaSnO at 2.2 Å", "on_the_relaxed_bare_face": "each element's outermost atom lies at a depth of 0.0 Å for O, 0.3 Å for Ca and 0.7 Å for Sn", "note": "The lattice lengths are the unstrained crystal's, and the bare levels the strained film's.", "hse06_gap_eV": 4.8, "r2scan_rvv10_gap_without_spin_orbit_coupling_eV": 3.74, "spin_orbit_coupling_included": true, "bare_ionisation_energy_eV": 6.85, "bare_electron_affinity_eV": 2.04}, "fit": "2 cells of CaSnO₃(01-12) on 3 of Si(110), with [2-1-10] along [001], in 62.6 Å² and 178 atoms; the film is strained by −1.3% and −3.9% in the plane and +2.7% along its normal", "values": {"valence_offset_eV": -3.46, "conduction_offset_eV": 0.23, "work_of_separation_J_per_m2": 1.85, "shortest_distance_across_A": 1.62, "interface_dipole_eV": -2.12, "alignment": "straddling (type I), with the lower conduction edge in Si and the higher valence edge in Si"}, "standard_errors": {}, "definitions": {"valence_offset_eV": "The film's valence edge less the substrate's.", "conduction_offset_eV": "The film's conduction edge less the substrate's.", "work_of_separation_J_per_m2": "The energy to part the interface into two relaxed slabs, with the film still strained.", "shortest_distance_across_A": "The shortest distance between an atom of the substrate and one of the film.", "interface_dipole_eV": "How far joining raises the film's levels against the substrate's, from where a common vacuum level puts them."}, "search": ["the learned potential PET-MAD, with D3's dispersion, relaxed 32 placings, and has a work of separation of 2.07 J/m² for this one", "Si ends, before relaxing and in one cell of its face, in Si₂, Si₂ at 1.9 Å", "CaSnO₃ ends, before relaxing and in one cell of its face, in O₂, CaSn at 0.5 Å, O₂ at 1.3 Å, CaSnO at 2.2 Å", "the far face of Si, away from the interface, is capped with hydrogen, which the count of atoms includes"], "other_endings": [], "bonding": "shortest distance across 1.62 Å (O–Si, the film's atom first); contacts within 1.17 times their covalent radii and 0.7 Å of both atoms' shortest: O–Si 6.4 per nm² at 1.62–1.70 Å, Sn–Si 3.2 per nm² at 2.62–2.85 Å, Ca–Si 1.6 per nm² at 3.12 Å", "structure": {"cell_A": [[0.0, 5.431, 0.0], [-11.521, 0.0, 0.0], [0.0, 0.0, 57.6]], "symbols": "Si Si Si Si Si Si Si Si Si Si Si Si Si Si Si Si Si Si Si Si Si Si Si Si H H Si Si Si Si Si Si Si Si Si Si Si Si Si Si Si Si Si Si Si Si Si Si Si Si H H Si Si Si Si Si Si Si Si Si Si Si Si Si Si Si Si Si Si Si Si Si Si Si Si H H O O Ca Sn O O Sn Ca O O O O Ca Sn O O Sn Ca O O O O Ca Sn O O Sn Ca O O O O Ca Sn O O Sn Ca O O O O Ca Sn O O Sn Ca O O O O Ca Sn O O Sn Ca O O O O Ca Sn O O Sn Ca O O O O Ca Sn O O Sn Ca O O O O Ca Sn O O Sn Ca O O O O Ca Sn O O Sn Ca O O", "substrate_atoms": 78, "positions_from_the_learned_potential_A": [[-7.67, 1.35, 8.31], [-5.75, 0.02, 8.31], [-5.75, 4.08, 10.21], [-7.67, 2.72, 10.21], [-7.68, 1.36, 12.12], [-5.76, 0.0, 12.12], [-5.76, 4.07, 14.04], [-7.68, 2.72, 14.04], [-7.68, 1.36, 15.96], [-5.76, 0.0, 15.96], [-5.76, 4.07, 17.88], [-7.68, 2.72, 17.88], [-7.68, 1.36, 19.8], [-5.76, 0.0, 19.8], [-5.76, 4.07, 21.72], [-7.68, 2.72, 21.72], [-7.68, 1.36, 23.64], [-5.76, 0.0, 23.64], [-5.75, 4.05, 25.53], [-7.68, 2.74, 25.51], [-7.67, 1.22, 27.28], [-5.76, 5.34, 27.47], [-5.85, 3.87, 29.31], [-7.72, 2.48, 29.15], [-7.67, 2.22, 7.09], [-5.75, 4.58, 7.09], [-3.83, 1.35, 8.31], [-1.91, 0.02, 8.31], [-1.91, 4.08, 10.21], [-3.83, 2.72, 10.21], [-3.84, 1.36, 12.12], [-1.92, 0.0, 12.12], [-1.92, 4.07, 14.04], [-3.84, 2.72, 14.04], [-3.84, 1.36, 15.96], [-1.92, 0.0, 15.96], [-1.92, 4.07, 17.88], [-3.84, 2.72, 17.88], [-3.84, 1.36, 19.8], [-1.92, 0.0, 19.8], [-1.92, 4.07, 21.72], [-3.84, 2.72, 21.72], [-3.84, 1.36, 23.64], [-1.92, 0.0, 23.64], [-1.91, 4.08, 25.56], [-3.84, 2.71, 25.57], [-3.9, 1.32, 27.47], [-1.92, 0.15, 27.38], [-1.99, 4.11, 29.13], [-3.83, 2.68, 29.37], [-3.83, 2.22, 7.09], [-1.91, 4.58, 7.09], [-11.51, 1.35, 8.31], [-9.59, 0.02, 8.31], [-9.59, 4.08, 10.21], [-11.52, 2.72, 10.21], [-11.52, 1.36, 12.12], [-9.6, 0.0, 12.12], [-9.6, 4.07, 14.04], [0.0, 2.72, 14.04], [0.0, 1.36, 15.96], [-9.6, 0.0, 15.96], [-9.6, 4.07, 17.88], [0.0, 2.72, 17.88], [0.0, 1.36, 19.8], [-9.6, 0.0, 19.8], [-9.6, 4.07, 21.72], [-11.52, 2.72, 21.72], [-11.52, 1.36, 23.64], [-9.6, 0.0, 23.64], [-9.63, 4.05, 25.52], [-0.01, 2.7, 25.59], [-11.5, 1.45, 27.61], [-9.63, 0.05, 27.36], [-9.41, 4.08, 29.17], [-11.47, 3.07, 29.48], [-11.51, 2.22, 7.09], [-9.59, 4.58, 7.09], [-3.06, 1.67, 50.51], [-6.01, 2.8, 50.17], [-3.93, 3.71, 50.25], [-7.07, 1.13, 49.82], [-5.49, 5.37, 49.38], [-2.32, 4.85, 49.08], [-6.5, 3.79, 48.36], [-3.88, 1.06, 48.24], [-1.65, 2.0, 47.98], [-4.57, 3.2, 47.79], [-6.46, 4.5, 46.42], [-3.67, 0.23, 46.09], [-7.25, 1.12, 45.93], [-4.56, 3.85, 45.84], [-3.02, 2.74, 45.12], [-5.62, 2.27, 44.92], [-4.07, 1.15, 44.21], [-7.16, 3.85, 44.05], [-4.98, 4.78, 43.94], [-2.16, 0.51, 43.64], [-4.05, 1.79, 42.25], [-7.0, 2.95, 41.95], [-4.81, 3.87, 41.84], [-2.14, 1.15, 41.68], [-6.36, 0.03, 40.97], [-3.19, 4.98, 40.77], [-1.65, 3.86, 40.06], [-4.73, 1.14, 39.9], [-2.55, 2.06, 39.79], [-5.5, 3.22, 39.49], [-7.38, 4.5, 38.1], [-4.57, 0.23, 37.8], [-2.39, 1.16, 37.68], [-5.48, 3.86, 37.53], [-3.93, 2.74, 36.82], [-6.53, 2.27, 36.61], [-4.98, 1.16, 35.93], [-2.28, 3.85, 35.78], [-5.87, 4.79, 35.61], [-3.04, 0.52, 35.36], [-4.88, 1.87, 33.93], [-2.18, 3.01, 33.46], [-5.67, 3.95, 33.55], [-2.97, 1.16, 33.46], [-7.25, 0.08, 32.9], [-4.04, 5.13, 32.52], [-2.55, 4.03, 31.68], [-5.75, 1.13, 31.55], [-3.69, 2.24, 31.02], [-6.14, 4.34, 30.9], [-8.82, 1.67, 50.51], [-0.25, 2.8, 50.17], [-9.7, 3.71, 50.25], [-1.31, 1.13, 49.82], [-11.26, 5.37, 49.38], [-8.08, 4.85, 49.08], [-0.74, 3.79, 48.36], [-9.65, 1.06, 48.24], [-7.41, 2.0, 47.98], [-10.33, 3.2, 47.79], [-0.7, 4.5, 46.42], [-9.43, 0.23, 46.09], [-1.49, 1.12, 45.93], [-10.32, 3.85, 45.84], [-8.78, 2.74, 45.12], [-11.38, 2.27, 44.92], [-9.83, 1.15, 44.21], [-1.4, 3.85, 44.05], [-10.74, 4.78, 43.94], [-7.92, 0.51, 43.64], [-9.81, 1.79, 42.25], [-1.24, 2.95, 41.95], [-10.57, 3.87, 41.84], [-7.9, 1.15, 41.68], [-0.6, 0.03, 40.97], [-8.95, 4.98, 40.77], [-7.41, 3.86, 40.06], [-10.49, 1.14, 39.9], [-8.31, 2.06, 39.79], [-11.26, 3.22, 39.49], [-1.62, 4.5, 38.1], [-10.33, 0.23, 37.8], [-8.15, 1.16, 37.68], [-11.24, 3.86, 37.53], [-9.69, 2.74, 36.82], [-0.76, 2.27, 36.61], [-10.74, 1.14, 35.97], [-8.07, 3.83, 35.73], [-0.12, 4.78, 35.6], [-8.8, 0.49, 35.43], [-10.58, 1.94, 34.1], [-7.9, 2.98, 33.36], [-11.44, 3.85, 33.51], [-8.79, 1.17, 33.54], [-1.4, 0.12, 32.68], [-9.87, 5.2, 32.53], [-8.23, 4.14, 31.59], [-11.39, 0.55, 31.06], [-7.79, 1.9, 30.7], [-0.06, 2.74, 31.11]], "relaxed_positions_A": [[-7.67, 1.35, 8.31], [-5.75, 0.02, 8.31], [-5.75, 4.08, 10.21], [-7.67, 2.72, 10.21], [-7.68, 1.36, 12.12], [-5.76, 0.0, 12.12], [-5.76, 4.07, 14.04], [-7.68, 2.72, 14.04], [-7.68, 1.36, 15.96], [-5.76, 0.0, 15.96], [-5.76, 4.07, 17.88], [-7.68, 2.72, 17.88], [-7.68, 1.36, 19.8], [-5.76, 0.0, 19.8], [-5.76, 4.07, 21.72], [-7.68, 2.72, 21.72], [-7.68, 1.36, 23.64], [-5.76, 0.0, 23.64], [-5.76, 4.07, 25.56], [-7.68, 2.74, 25.51], [-7.71, 1.25, 27.29], [-5.79, 5.36, 27.52], [-5.84, 3.85, 29.38], [-7.71, 2.46, 29.22], [-7.67, 2.22, 7.09], [-5.75, 4.58, 7.09], [-3.83, 1.35, 8.31], [-1.91, 0.02, 8.31], [-1.91, 4.08, 10.21], [-3.83, 2.72, 10.21], [-3.84, 1.36, 12.12], [-1.92, 0.0, 12.12], [-1.92, 4.07, 14.04], [-3.84, 2.72, 14.04], [-3.84, 1.36, 15.96], [-1.92, 0.0, 15.96], [-1.92, 4.07, 17.88], [-3.84, 2.72, 17.88], [-3.84, 1.36, 19.8], [-1.92, 0.0, 19.8], [-1.92, 4.07, 21.72], [-3.84, 2.72, 21.72], [-3.84, 1.36, 23.64], [-1.92, 0.0, 23.64], [-1.91, 4.07, 25.57], [-3.85, 2.72, 25.58], [-3.91, 1.33, 27.5], [-1.91, 0.17, 27.38], [-1.96, 4.11, 29.12], [-3.79, 2.71, 29.39], [-3.83, 2.22, 7.09], [-1.91, 4.58, 7.09], [-11.51, 1.35, 8.31], [-9.59, 0.02, 8.31], [-9.59, 4.08, 10.21], [-11.52, 2.72, 10.21], [-11.52, 1.36, 12.12], [-9.6, 0.0, 12.12], [-9.6, 4.07, 14.04], [0.0, 2.72, 14.04], [0.0, 1.36, 15.96], [-9.6, 0.0, 15.96], [-9.6, 4.07, 17.88], [0.0, 2.72, 17.88], [0.0, 1.36, 19.8], [-9.6, 0.0, 19.8], [-9.6, 4.07, 21.72], [-11.52, 2.72, 21.72], [-11.52, 1.36, 23.64], [-9.6, 0.0, 23.64], [-9.64, 4.05, 25.51], [-0.0, 2.69, 25.61], [-11.47, 1.43, 27.65], [-9.63, -0.05, 27.41], [-9.39, 4.18, 29.38], [-11.43, 3.09, 29.51], [-11.51, 2.22, 7.09], [-9.59, 4.58, 7.09], [-2.8, 1.59, 50.71], [-5.75, 2.73, 50.37], [-3.67, 3.63, 50.46], [-6.81, 1.06, 50.03], [-5.23, 5.3, 49.58], [-2.06, 4.77, 49.28], [-6.23, 3.72, 48.57], [-3.62, 0.99, 48.44], [-1.39, 1.93, 48.18], [-4.31, 3.12, 47.99], [-6.2, 4.42, 46.62], [-3.4, 0.15, 46.3], [-6.98, 1.05, 46.14], [-4.3, 3.78, 46.04], [-2.76, 2.67, 45.32], [-5.35, 2.19, 45.12], [-3.81, 1.08, 44.41], [-6.9, 3.78, 44.25], [-4.72, 4.71, 44.14], [-1.9, 0.43, 43.84], [-3.79, 1.71, 42.45], [-6.73, 2.87, 42.15], [-4.55, 3.8, 42.04], [-1.88, 1.07, 41.88], [-6.09, -0.05, 41.17], [-2.93, 4.91, 40.97], [-1.38, 3.79, 40.26], [-4.47, 1.06, 40.1], [-2.29, 1.99, 39.99], [-5.23, 3.15, 39.69], [-7.12, 4.43, 38.3], [-4.3, 0.16, 38.0], [-2.12, 1.08, 37.89], [-5.21, 3.79, 37.73], [-3.67, 2.67, 37.02], [-6.26, 2.19, 36.82], [-4.71, 1.1, 36.09], [-2.04, 3.74, 35.9], [-5.57, 4.71, 35.83], [-2.76, 0.44, 35.53], [-4.57, 1.79, 34.13], [-1.96, 2.91, 33.52], [-5.42, 3.88, 33.7], [-2.73, 1.04, 33.59], [-7.05, -0.04, 33.07], [-3.8, 5.05, 32.6], [-2.3, 3.94, 31.72], [-5.64, 0.99, 31.61], [-3.59, 2.22, 31.01], [-6.05, 4.28, 30.97], [-8.56, 1.59, 50.71], [0.01, 2.73, 50.37], [-9.43, 3.63, 50.46], [-1.05, 1.06, 50.03], [-10.99, 5.3, 49.58], [-7.82, 4.77, 49.28], [-0.47, 3.72, 48.57], [-9.38, 0.99, 48.44], [-7.15, 1.93, 48.18], [-10.07, 3.12, 47.99], [-0.44, 4.42, 46.62], [-9.16, 0.15, 46.3], [-1.22, 1.05, 46.14], [-10.06, 3.78, 46.04], [-8.52, 2.67, 45.32], [-11.11, 2.19, 45.12], [-9.57, 1.08, 44.41], [-1.14, 3.78, 44.25], [-10.48, 4.71, 44.14], [-7.66, 0.43, 43.84], [-9.55, 1.71, 42.45], [-0.97, 2.87, 42.15], [-10.31, 3.8, 42.04], [-7.64, 1.07, 41.88], [-0.33, -0.05, 41.17], [-8.69, 4.91, 40.97], [-7.14, 3.79, 40.26], [-10.23, 1.06, 40.1], [-8.05, 1.99, 39.99], [-10.99, 3.15, 39.69], [-1.36, 4.43, 38.3], [-10.07, 0.16, 38.0], [-7.88, 1.08, 37.89], [-10.97, 3.79, 37.73], [-9.43, 2.67, 37.02], [-0.5, 2.19, 36.82], [-10.48, 1.08, 36.15], [-7.79, 3.77, 35.95], [0.11, 4.72, 35.81], [-8.57, 0.41, 35.66], [-10.31, 1.96, 34.33], [-7.38, 2.78, 33.96], [-11.21, 3.83, 33.66], [-8.49, 1.16, 33.78], [-1.16, 0.02, 32.74], [-9.68, 5.25, 32.81], [-8.18, 3.92, 31.95], [-11.0, 0.64, 31.26], [-7.54, 1.53, 30.55], [-0.2, 2.74, 31.15]], "largest_force_eV_per_A": 0.07}, "notes_on_the_results": {"warnings": ["Alone, the slab of Si has states deep in its gap, as a face that isn't fully reconstructed does. Its bare levels, the dipole and the work may therefore be far from a real surface's, and so may the line-up where the crystals hardly bond.", "The joined cell has rearranged, moving an atom of O in CaSnO₃ by 1.9 Å, and another search could end elsewhere.", "The crystals have begun to react or mix, and the values include that. These atoms have lost at least half of their shortest bonds to their own crystal, and are bonded to the other: 2 O of CaSnO₃ (from Sn to Si)."]}, "run_times": ["structure search with the learned potential PET-MAD and D3 (178 atoms): 272 s on 16 vCPUs (Intel Xeon).", "r²SCAN+rVV10 potentials and edges of a bulk crystal in our DFT code, 2 runs (2 to 10 atoms): 5 to 6 s each on 16 vCPUs (AMD EPYC, Intel Xeon).", "HSE06 band edges of a bulk crystal in our DFT code, 2 runs (2 to 10 atoms): 6 to 25 s each on 16 vCPUs (Intel Xeon).", "r²SCAN+rVV10 relaxation of a slab in our DFT code, 4 runs (78 to 178 atoms): 112 to 1,391 s each on 16 vCPUs (AMD EPYC).", "r²SCAN+rVV10 single point of a slab in our DFT code, 3 runs (78 to 178 atoms): 29 to 133 s each on 16 vCPUs (AMD EPYC)."]}